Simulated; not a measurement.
{"title": "Diffusion of Pd through CsCl-type RuSi, as an interstitial", "series": ["Guests in CsCl-type RuSi, between the sites", "Pd in silicides, between the sites"], "method": "Plane-wave PAW DFT in our DFT code, in a neutral periodic cell of the ideal crystal, of fixed size, at 0 K, with no zero-point energy or spin–orbit coupling. The learned potential PET-OMat-S 1.0 proposed starting structures, and gives none of the values. r²SCAN relaxed them with quicker settings: a 2×2×2 k-mesh, a smearing of 0.2 eV, coarser grids, larger cores for a host's late metals, and plane waves that fade out around 390 eV. r²SCAN's energies are single points at those structures, on a 6×6×6 mesh (interpolated from a coarser one) with that cutoff at 450 eV and a search for lower electronic and magnetic states, and are extrapolated from a smearing of 0.1 eV to none. PBEsol, RPBE and optB86b-vdW gave single points on the coarse mesh, with spin only where r²SCAN has moments and with those structures stretched to each one's own lattice, and take r²SCAN's correction for the mesh.", "search": "The potential found 14 forms and tried 81 paths between them. r²SCAN then made 29 relaxations, screened the saddles that could matter by single points, and made 27 climbing-image elastic bands, from bent starts. No saddle's vibrations were calculated. The search lets the guest push out a host atom that stays near, but adds no other defect to the ideal crystal. This is diffusion through the perfect lattice, while in a real film grain boundaries are often much faster.", "definitions": "The migration barrier is the highest saddle of the lowest path found on which the guest can travel without end, over the defect's lowest form. The highest saddle over the guest's own element is the solution energy plus the barrier. The guest comes from face-centred cubic Pd. A relaxation volume is by how much the defect would swell a free crystal, and directions are on the conventional cell's three axes.", "known_errors": "Interstitials' barriers in compounds haven't been checked against measurements. In tests, a final mesh 1.6 times as dense moved 9 barriers by 0.01 eV on average (0.4% of their size, and 0.03 eV at most), and 21 vacancies' formation energies by 0.03 eV on average (1.4% of their size, and 0.13 eV at most). Cells of twice the size moved 14 barriers by 0.09 eV on average (3.0% of their size, and 0.39 eV at most), and 12 vacancies' formation energies by 0.07 eV on average (2.3% of their size, and 0.29 eV at most). VASP in our DFT code's place moved 7 barriers by 0.01 eV on average (0.3% of their size, and 0.02 eV at most), and 4 vacancies' formation energies by 0.01 eV on average (0.3% of their size, and 0.02 eV at most). The search can miss a lower path or form. Of 53 routes that a test searched again, twice as hard and with other potentials, 4 ended with a saddle or a resting form over 0.1 eV lower, and 2 with one that much higher, by up to 23% of the barrier. ", "host": {"name": "CsCl-type RuSi", "structure": "CsCl type", "space_group": "Pm-3m (221)", "r²SCAN lattice constants, Å": [2.914, 2.914, 2.914], "r²SCAN bulk modulus, GPa": 279, "supercell": "108 sites, at least 12.36 Å from their images", "formation energy, eV per atom": {"r²SCAN": -0.65, "PBEsol": -0.71, "RPBE": -0.6, "optB86b-vdW": -0.59}, "r²SCAN mean Bader charges, e": {"Ru": -0.78, "Si": 0.78}, "r²SCAN chemical potentials, in eV from the pure elements'": {"Si-rich": {"Ru": -1.3, "Si": 0.0}}}, "values": {"migration barrier, eV": {"r²SCAN": 0.54, "PBEsol": 0.44, "RPBE": 0.52, "optB86b-vdW": 0.57}, "solution energy, eV": {"r²SCAN": 7.53, "PBEsol": 7.46, "RPBE": 6.82, "optB86b-vdW": 6.87}, "highest saddle over the guest's own element, eV": {"r²SCAN": 8.07, "PBEsol": 7.9, "RPBE": 7.35, "optB86b-vdW": 7.44}, "directions": "That barrier is for travel in all three dimensions.", "with the guest never resting on a host atom's site": {"lowest such form over the lowest of all, eV": {"r²SCAN": 0.54, "PBEsol": 0.38, "RPBE": 0.5, "optB86b-vdW": 0.56}, "migration barrier from that form, eV": {"r²SCAN": 0.06, "PBEsol": 0.14, "RPBE": 0.07, "optB86b-vdW": 0.01}}, "agreement": "r²SCAN, PBEsol, RPBE and optB86b-vdW put the migration barrier from 0.44 to 0.57 eV, a spread of 24% of r²SCAN's value."}, "rates": {"about": "Each is log₁₀ of a rate in s⁻¹, as ν exp(−E/kT) with that functional's energy. ν is 1.2 THz, the frequency in a sine-shaped well of the limiting hop's r²SCAN height, length and mass. That leaves out the entropy and the number of equivalent hops, which can add two or more decades, and an error of 0.1 eV is 0.75 decades at 400 °C.", "one interstitial's passages over the highest saddle": {"100 °C": {"r²SCAN": 4.8, "PBEsol": 6.1, "RPBE": 5.0, "optB86b-vdW": 4.4}, "400 °C": {"r²SCAN": 8.1, "PBEsol": 8.8, "RPBE": 8.2, "optB86b-vdW": 7.8}, "800 °C": {"r²SCAN": 9.6, "PBEsol": 10.0, "RPBE": 9.6, "optB86b-vdW": 9.4}}}, "the lowest form, in r²SCAN": {"form": "The guest is on a site of Si, 0.28 Å from its centre. Empty or shared site: Si (2.6 Å from the guest). An atom of Si (2.6 Å from the guest) lies off the sites, 2.13 Å from an atom of Si. An atom of Si (2.6 Å from the guest) lies off the sites, 2.13 Å from an atom of Si.", "guest's nearest atoms' distances, Å": {"Si": [2.57, 2.58, 2.75, 2.76, 3.02, 3.02, 3.09], "Ru": [2.65, 2.65, 2.65, 2.65, 2.75, 2.75, 2.76, 2.76]}, "guest's moment, μB": 0.0, "relaxation volume, Å³": 28.4, "atoms around the guest (x y z from it, Å)": "Si 0.00 1.08 2.34; Si 0.00 -1.06 2.35; Ru 1.86 -1.51 1.13; Ru -1.86 -1.51 1.13; Ru 1.87 1.51 1.12; Ru -1.87 1.51 1.13; Ru -1.52 -1.48 -1.76; Ru 1.52 -1.48 -1.76; Si 0.00 2.75 -0.15; Ru -1.52 1.48 -1.76; Ru 1.52 1.48 -1.76; Si 0.00 -2.76 -0.16; Si -3.00 0.00 -0.33; Si 3.01 0.00 -0.33; Si 0.00 0.00 -3.09"}, "the highest saddle, in r²SCAN": {"on a hop in which": "the guest moves 2.1 Å, an atom of Si moves 1.45 Å and an atom of Si moves 1.38 Å", "guest's nearest atoms' distances, Å": {"Si": [2.08, 2.42, 2.43], "Ru": [2.35, 2.35]}, "guest's Bader charge, e": -1.08, "guest's Bader volume, Å³": 14.7, "guest's moment, μB": 0.0, "relaxation volume, Å³": 28.6, "atoms around the guest (x y z from it, Å)": "Si 1.43 0.00 1.50; Ru -1.01 -1.88 -0.99; Ru -1.01 1.89 -0.99; Si 0.62 0.00 -2.34; Si -2.35 0.00 0.63; Ru 2.11 -1.55 -0.77; Ru 2.11 1.55 -0.77; Ru -0.77 -1.54 2.13; Ru -0.77 1.54 2.13; Si -2.23 0.00 -2.22; Si 0.60 -3.02 0.62; Si 0.60 3.02 0.62"}, "path": {"about": "Energies here are r²SCAN's with the quicker settings, over form A, which is the lowest with the final ones. These hops can be repeated without end, and each round advances the guest by 1.68 Å along [1 1 -1] on average.", "forms": {"A": {"energy, eV": 0.0, "form": "The guest is on a site of Si, 0.28 Å from its centre. Empty or shared site: Si (2.6 Å from the guest). An atom of Si (2.6 Å from the guest) lies off the sites, 2.13 Å from an atom of Si. An atom of Si (2.6 Å from the guest) lies off the sites, 2.13 Å from an atom of Si."}, "B": {"energy, eV": 0.33, "form": "The guest is on a site of Si, 0.07 Å from its centre. Empty or shared site: Si (3.0 Å from the guest). An atom of Si (2.2 Å from the guest) lies off the sites, 2.12 Å from an atom of Si. An atom of Si (4.3 Å from the guest) lies off the sites, 2.12 Å from an atom of Si."}, "C": {"energy, eV": 0.4, "form": "The guest is on a site of Si, 0.28 Å from its centre. Empty or shared site: Si (3.2 Å from the guest). An atom of Si (2.1 Å from the guest) lies off the sites, 2.08 Å from an atom of Si. An atom of Si (4.2 Å from the guest) lies off the sites, 2.08 Å from an atom of Si."}, "D": {"energy, eV": 0.36, "form": "The guest lies off the sites, 0.73 Å from the nearest. Empty or shared site: Si (0.7 Å from the guest). An atom of Si lies off the sites, 2.14 Å from the guest."}}, "hops": [{"from": "A", "to": "B", "in which": "an atom of Si moves 1.64 Å and an atom of Si moves 1.02 Å", "top, eV": 0.36}, {"from": "B", "to": "C", "in which": "an atom of Si moves 0.54 Å", "top, eV": 0.5}, {"from": "C", "to": "D", "in which": "an atom of Si moves 0.7 Å", "top, eV": 0.49}, {"from": "D", "to": "D", "in which": "the guest moves 2.1 Å, an atom of Si moves 1.45 Å and an atom of Si moves 1.38 Å", "top, eV": 0.55}, {"from": "D", "to": "C", "in which": "an atom of Si moves 0.7 Å", "top, eV": 0.49}, {"from": "C", "to": "B", "in which": "an atom of Si moves 0.54 Å", "top, eV": 0.5}, {"from": "B", "to": "A", "in which": "an atom of Si moves 1.64 Å and an atom of Si moves 1.02 Å", "top, eV": 0.36}]}, "run_times": ["r²SCAN relaxation of the perfect supercell, in our DFT code (108 atoms): 90 s on 16 vCPUs (Intel Xeon).", "r²SCAN single points at the full cutoff, on the fine mesh with a search for lower electronic states, and on the coarse mesh, in our DFT code, 7 runs (108 to 109 atoms): 42 to 62 s each on one H100.", "single points in PBEsol, RPBE, optB86b-vdW, in our DFT code, 2 runs (108 to 109 atoms): 11 to 54 s each on one H100.", "relaxations of a reference crystal or molecule in each functional, in our DFT code, 8 runs (1 to 8 atoms): 6 to 15 s each on 8 vCPUs (AMD EPYC, Intel Xeon).", "a search for forms and paths with the learned potential PET-OMat-S 1.0, which only proposes structures (109 atoms): 2,156 s on 8 vCPUs (AMD EPYC).", "a stretch of the search for the lowest path, which is many r²SCAN relaxations and elastic bands, in our DFT code (109 atoms): 640 s on one H100."]}